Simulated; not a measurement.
{"title": "Diffusion of Li through HfN, as an interstitial", "series": ["Guests in HfN, between the sites", "Li in conducting nitrides, between the sites"], "method": "Plane-wave PAW DFT in our DFT code, in a neutral periodic cell of the ideal crystal, of fixed size, at 0 K, with no zero-point energy or spin–orbit coupling. The learned potential PET-OMat-S 1.0 proposed starting structures, and gives none of the values. r²SCAN relaxed them with quicker settings: a 2×2×2 k-mesh, a smearing of 0.2 eV, coarser grids, larger cores for a host's late metals, and plane waves that fade out around 390 eV. r²SCAN's energies are single points at those structures, on a 6×6×6 mesh (interpolated from a coarser one) with that cutoff at 510 eV and a search for lower electronic and magnetic states, and are extrapolated from a smearing of 0.1 eV to none. PBEsol, RPBE and optB86b-vdW gave single points on the coarse mesh, with spin only where r²SCAN has moments and with those structures stretched to each one's own lattice, and take r²SCAN's correction for the mesh.", "search": "The potential found 4 forms and tried 13 paths between them. r²SCAN then made 8 relaxations, screened the saddles that could matter by single points, and made 1 climbing-image elastic band, from bent starts. No saddle's vibrations were calculated. The search lets the guest push out a host atom that stays near, but adds no other defect to the ideal crystal. This is diffusion through the perfect lattice, while in a real film grain boundaries are often much faster.", "definitions": "The migration barrier is the highest saddle of the lowest path found on which the guest can travel without end, over the defect's lowest form. The highest saddle over the guest's own element is the solution energy plus the barrier. The guest comes from body-centred cubic Li. A relaxation volume is by how much the defect would swell a free crystal, and directions are on the conventional cell's three axes.", "known_errors": "Interstitials' barriers in compounds haven't been checked against measurements. In tests, a final mesh 1.6 times as dense moved 9 barriers by 0.01 eV on average (0.4% of their size, and 0.03 eV at most), and 21 vacancies' formation energies by 0.03 eV on average (1.4% of their size, and 0.13 eV at most). Cells of twice the size moved 14 barriers by 0.09 eV on average (3.0% of their size, and 0.39 eV at most), and 12 vacancies' formation energies by 0.07 eV on average (2.3% of their size, and 0.29 eV at most). VASP in our DFT code's place moved 7 barriers by 0.01 eV on average (0.3% of their size, and 0.02 eV at most), and 4 vacancies' formation energies by 0.01 eV on average (0.3% of their size, and 0.02 eV at most). The search can miss a lower path or form. Of 53 routes that a test searched again, twice as hard and with other potentials, 4 ended with a saddle or a resting form over 0.1 eV lower, and 2 with one that much higher, by up to 23% of the barrier. ", "host": {"name": "HfN", "structure": "rock salt", "space_group": "Fm-3m (225)", "r²SCAN lattice constants, Å": [4.526, 4.526, 4.526], "r²SCAN bulk modulus, GPa": 282, "supercell": "128 sites, at least 12.8 Å from their images", "formation energy, eV per atom": {"r²SCAN": -1.88, "PBEsol": -1.88, "RPBE": -1.46, "optB86b-vdW": -1.88}, "r²SCAN mean Bader charges, e": {"Hf": 2.02, "N": -2.02}, "r²SCAN chemical potentials, in eV from the pure elements'": {"Hf-rich (where N vacancies cost nothing)": {"Hf": -0.43, "N": -3.33}, "N-rich (where Hf vacancies cost nothing)": {"Hf": -1.31, "N": -2.44}}}, "values": {"migration barrier, eV": {"r²SCAN": 1.54, "PBEsol": 1.59, "RPBE": 1.45, "optB86b-vdW": 1.56}, "solution energy, eV": {"r²SCAN": 4.66, "PBEsol": 4.59, "RPBE": 4.6, "optB86b-vdW": 4.54}, "highest saddle over the guest's own element, eV": {"r²SCAN": 6.2, "PBEsol": 6.18, "RPBE": 6.04, "optB86b-vdW": 6.1}, "directions": "That barrier is for travel in all three dimensions.", "agreement": "r²SCAN, PBEsol, RPBE and optB86b-vdW put the migration barrier from 1.45 to 1.59 eV, a spread of 9% of r²SCAN's value."}, "rates": {"about": "Each is log₁₀ of a rate in s⁻¹, as ν exp(−E/kT) with that functional's energy. ν is 14 THz, the frequency in a sine-shaped well of the limiting hop's r²SCAN height, length and mass. That leaves out the entropy and the number of equivalent hops, which can add two or more decades, and an error of 0.1 eV is 0.75 decades at 400 °C.", "one interstitial's passages over the highest saddle": {"100 °C": {"r²SCAN": -7.6, "PBEsol": -8.3, "RPBE": -6.4, "optB86b-vdW": -7.9}, "400 °C": {"r²SCAN": 1.6, "PBEsol": 1.2, "RPBE": 2.3, "optB86b-vdW": 1.5}, "800 °C": {"r²SCAN": 5.9, "PBEsol": 5.7, "RPBE": 6.4, "optB86b-vdW": 5.8}}}, "the lowest form, in r²SCAN": {"form": "The guest lies off the sites, 1.96 Å from the nearest.", "guest's nearest atoms' distances, Å": {"N": [1.89, 1.89, 1.89, 1.9], "Hf": [2.21, 2.21, 2.21, 2.21]}, "guest's Bader charge, e": 0.79, "guest's Bader volume, Å³": 2.0, "guest's moment, μB": 0.0, "relaxation volume, Å³": 7.7, "atoms around the guest (x y z from it, Å)": "N 1.09 1.09 -1.10; N 1.09 -1.10 1.09; N -1.10 1.09 1.09; N -1.10 -1.09 -1.09; Hf 1.27 -1.28 -1.28; Hf -1.28 1.27 -1.28; Hf -1.28 -1.28 1.27; Hf 1.28 1.28 1.28"}, "the highest saddle, in r²SCAN": {"on a hop in which": "the guest moves 2.26 Å", "guest's nearest atoms' distances, Å": {"N": [1.71, 1.71], "Hf": [2.03, 2.03]}, "guest's Bader charge, e": 0.77, "guest's Bader volume, Å³": 2.2, "guest's moment, μB": 0.0, "relaxation volume, Å³": 10.3, "atoms around the guest (x y z from it, Å)": "N -1.21 0.00 1.21; N 1.21 0.00 -1.21; Hf 1.44 0.00 1.43; Hf -1.44 0.00 -1.44; N 1.14 2.22 1.14; N -1.14 -2.22 -1.14; N 1.14 -2.23 1.14; N -1.14 2.23 -1.14; Hf 1.14 2.25 -1.14; Hf -1.14 2.25 1.14; Hf -1.15 -2.25 1.14; Hf 1.14 -2.25 -1.15"}, "path": {"about": "Energies here are r²SCAN's with the quicker settings, over form A, which is the lowest with the final ones. These hops can be repeated without end, and each round advances the guest by 1.6 Å along [0 1 -1] on average.", "forms": {"A": {"energy, eV": 0.0, "form": "The guest lies off the sites, 1.96 Å from the nearest."}}, "hops": [{"from": "A", "to": "A", "in which": "the guest moves 2.26 Å", "top, eV": 1.48}]}, "run_times": ["r²SCAN relaxation of the perfect supercell, in our DFT code (128 atoms): 129 s on 16 vCPUs (AMD EPYC).", "r²SCAN single points at the full cutoff, on the fine mesh with a search for lower electronic states, and on the coarse mesh, in our DFT code, 3 runs (128 to 129 atoms): 49 to 69 s each on one H100.", "single points in PBEsol, RPBE, optB86b-vdW, in our DFT code, 2 runs (128 to 129 atoms): 206 to 633 s each on 8 vCPUs (AMD EPYC).", "relaxations of a reference crystal or molecule in each functional, in our DFT code, 8 runs (2 atoms): 4 to 22 s each on 8 vCPUs (AMD EPYC).", "a search for forms and paths with the learned potential PET-OMat-S 1.0, which only proposes structures (129 atoms): 221 s on 8 vCPUs (Intel Xeon).", "a stretch of the search for the lowest path, which is many r²SCAN relaxations and elastic bands, in our DFT code (129 atoms): 1,077 s on 16 vCPUs (AMD EPYC)."]}